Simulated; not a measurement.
{"series": "Adsorption of compounds of Co on fluorinated monoclinic HfO₂(-111), with 18.3 F per nm²", "what_changes": "the ligands", "about": "These values are gathered from the members' own records, and the series may have further members that aren't given here. A pair of members is compared in the methods that have both. The methods disagree on it if two put it in opposite orders, each by more than any stated margin, and it's otherwise too close to tell if one is within that margin. Signs are counted likewise. A percentage is null where the mean size is within the margin. Agreement between methods doesn't show that they're right.", "quantities": [{"quantity": "adsorption energy, in eV", "methods_and_checks": ["Plane-wave PAW DFT, with one adsorbate in a periodic slab's cell. A learned potential proposed the poses, r²SCAN+rVV10 relaxed the best, and the other functionals took its lowest structure, which they relaxed again on metals and left as it was elsewhere, so another form may be lower in them. Each value is for the lowest structure found in which the adsorbate stays whole, counted from the clean slab and the free adsorbate, and is negative for binding. A member that reacted in every start, or in effect in its lowest structure, is missing. Reactions weren't searched for and no barrier was calculated, so a member with no remark on a lower product may be only metastable too. Members can also differ in their cell, as each one's coverage shows, and unlike surfaces in their slab's thickness and in how fully they're ended."], "members": [{"member": "Co(CO)3(NO)", "note": "0.8 per nm²; no bond to the surface; counted from a metastable form of the clean slab; its class is unchecked against measurements", "r²SCAN+rVV10": -0.59, "rev-vdW-DF2": -0.41, "RPBE-D3": -0.43, "HSE06-D3": -0.61, "ωB97M-V": -0.6}, {"member": "CoCp(CO)2", "note": "0.8 per nm²; O bonded to the surface's Hf at 2.32 Å, with 2 Hf–F bonds of the slab opened; counted from a metastable form of the clean slab; its class is unchecked against measurements", "r²SCAN+rVV10": -0.95, "rev-vdW-DF2": -0.69, "RPBE-D3": -0.52, "HSE06-D3": -0.96, "ωB97M-V": -0.82}, {"member": "CoCp2", "note": "0.8 per nm²; no bond to the surface, with 3 Hf–F bonds of the slab opened; counted from a metastable form of the clean slab; its class is unchecked against measurements", "r²SCAN+rVV10": -0.96, "rev-vdW-DF2": -1.01, "RPBE-D3": -1.13, "HSE06-D3": -0.84, "ωB97M-V": -0.48}], "agreement": {"margin": 0.05, "all methods": {"on_each_member's_sign": {"agree": 3, "disagree": 0}, "on_each_pair's_order": {"agree": 1, "disagree": 2}}, "rev-vdW-DF2 against r²SCAN+rVV10": {"on_each_member's_sign": {"agree": 3, "disagree": 0}, "on_each_pair's_order": {"agree": 2, "disagree": 0, "too_close_to_tell": 1}, "mean_difference": 0.13, "mean_absolute_difference_as_percent_of_the_mean_size": 19.6, "mean_absolute_difference_in_changes_between_members_as_percent_of_their_mean_size": 83.8}, "RPBE-D3 against r²SCAN+rVV10": {"on_each_member's_sign": {"agree": 3, "disagree": 0}, "on_each_pair's_order": {"agree": 2, "disagree": 0, "too_close_to_tell": 1}, "mean_difference": 0.14, "mean_absolute_difference_as_percent_of_the_mean_size": 30.4, "mean_absolute_difference_in_changes_between_members_as_percent_of_their_mean_size": 162.2}, "HSE06-D3 against r²SCAN+rVV10": {"on_each_member's_sign": {"agree": 3, "disagree": 0}, "on_each_pair's_order": {"agree": 2, "disagree": 0, "too_close_to_tell": 1}, "mean_difference": 0.03, "mean_absolute_difference_as_percent_of_the_mean_size": 6.0, "mean_absolute_difference_in_changes_between_members_as_percent_of_their_mean_size": 37.8}, "ωB97M-V against r²SCAN+rVV10": {"on_each_member's_sign": {"agree": 3, "disagree": 0}, "on_each_pair's_order": {"agree": 1, "disagree": 1, "too_close_to_tell": 1}, "mean_difference": 0.2, "mean_absolute_difference_as_percent_of_the_mean_size": 24.8, "mean_absolute_difference_in_changes_between_members_as_percent_of_their_mean_size": 132.4}}}]}